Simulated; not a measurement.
{"material": "Pm-3m YAg(100) on P-3m1 GeSb₄Te₇(0001)", "family": "metals on semiconductors and insulators", "design": {"substrate": "GeSb4Te7", "film": "YAg", "fit": 1}, "method": "Our DFT code. r²SCAN+rVV10 with PAW at 480 eV and a dipole correction, on two stoichiometric slabs that meet at one interface, in vacuum. A metal's slab is about 12 Å thick, and another's about 18 to 22 Å, or less in the densest crystals. The learned potential PET-MAD, with D3, thins the strained film, relaxes each slab's far face, and searches the placings of a few stored endings. It moves a magnetic metal, and some other magnets, only as a whole, and those thin as a usual metal does. For up to three pairs of endings, DFT then relaxes up to 6 Å on each side of the interface, with the rest of the film rigid, and the same atoms of each slab alone. The values are those of the pair with the highest work of separation less the cost of its two cuts, which is the potential's less what the bare slabs gain in DFT. Band edges are the unstrained bulk crystals' in HSE06, plus spin–orbit shifts from r²SCAN in VASP where an element is as heavy as Cu (in a magnet, only with Se, Br, Te or I). They are lined up by the atoms' potentials in each slab's middle, and followed to the interface along any field there. Where a metal's carriers enter r²SCAN's own bands, they are read just behind the relaxed atoms. The crystals were relaxed once beforehand in VASP's r²SCAN+rVV10, and PET-MAD ranked their faces.", "check_against_measurements": {"summary": "The barriers were compared with published measurements on 249 pairs, whatever face was measured and with a pair's two barriers related by its measured gap, and were 0.45 eV off for electrons and 0.53 for holes (root mean square), with the largest misses on wide gaps. Their differences between two substrates under one metal beat predicting none, though for electrons only narrowly without the gaps of over 5 eV, but those between two metals on one substrate didn't: they were 0.44 eV off against 0.38, though 70% of those measured at 0.2 eV or more had the right sign. The works were compared with those of 62 pairs, mostly from liquid drops on ceramics or glass and then raised by 28% (the median by which the solid metals' calculated surface energies exceed their liquids' measured surface tensions), and were 0.76 J/m² too high on average, most of all on nitrides, SiC and diamond, and their differences were worse than predicting none (1.04 against 0.54 J/m²). The dipole is unchecked. Where two metals' barriers were calculated to differ by 0.65 eV or more, the measured difference was typically a third of that, so a ranking of metals is the calculation's, and may not hold in real contacts. The 25 electron barriers that were calculated at 0.6 eV or less, with 1.5 eV or more for holes, were 0.5 eV too low on average. About a fifth of the library was added after this comparison: most of its magnets, ordered alloys and semimetals, every crystal of over 24 atoms, and those with Pr, Nd or a noble gas. Eleven electron barriers with those metals, seven of them Cr's, were then 0.77 eV off, or 0.43 without Cr on BN, which was 2.2 eV too low. Three more were stopped unfinished.", "properties": {"electron barrier": {"bar": "missed, with an error in a change of substrate of 0.63 eV, against a bar of 0.40 and 1.31 for predicting no change", "least_change_taken_as_resolved": "0.65 eV"}, "hole barrier": {"bar": "missed, with an error in a change of substrate of 0.80 eV, against a bar of 0.40 and 1.71 for predicting no change", "least_change_taken_as_resolved": "0.8 eV"}}, "failed": {"a barrier's change between two metals on one substrate": "an error of 0.44 eV, against a bar of 0.40 and 0.38 for predicting no change", "work of separation": "an error in a change of 1.04 J/m², against a bar of 0.45 and 0.54 for predicting no change"}}, "known_limit": "Against measurements of liquid metals on crystals with a gap, this method's works of separation did worse than predicting no change. They are those of ideal, clean faces, and can be many times the measured ones, above all on diamond, SiC and nitrides.", "no_result": "The band edges of bulk GeSb₄Te₇ couldn't be calculated, so no DFT was run on the interface. The electrons did not reach self-consistency.", "run_times": ["structure search with the learned potential PET-MAD and D3 (108 atoms): 260 s on 16 vCPUs (AMD EPYC).", "r²SCAN+rVV10 potentials and edges of a bulk crystal in our DFT code (12 atoms): 17 s on 16 vCPUs (AMD EPYC).", "HSE06 band edges of a bulk crystal in our DFT code (12 atoms): 36 s on 16 vCPUs (AMD EPYC).", "a step, with no result: 393 s on 16 vCPUs (AMD EPYC)."]}